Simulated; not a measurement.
{"series": "Thermal ALD on Mo(110) from Mo((CH3)3CN)2Cl2", "what_changes": "the co-reactant", "about": "These values are gathered from the members' own records, and the series may have further members that aren't given here. A pair of members is compared in the methods that have both. The methods disagree on it if two put it in opposite orders, each by more than any stated margin, and it's otherwise too close to tell if one is within that margin. Signs are counted likewise. A percentage is null where the mean size is within the margin. Agreement between methods doesn't show that they're right.", "quantities": [{"quantity": "the lowest temperature at which the film grows, limited or not, in K", "methods_and_checks": ["Our own mean-field simulations of thermal ALD on one face of the film, every 25 °C from 50 to 650 °C, with rate constants from plane-wave DFT: rev-vdW-DF2's structures and vibrations, and each functional's single points. Doses are 10 Pa of the precursor for 2 s and 100 Pa of each co-reactant for 10 s. optB88-vdW is close kin to rev-vdW-DF2, and RPBE has no dispersion, which can give a molecule a false barrier to landing. The model has only the film's own surface and buries free carbon only where a quantity says so, so it can miss the decomposition that ends a real window. It assumes that by-products never return, so that an uphill cycle can run, that a dose of Si or B limits itself, and that just one layer of a compound film can react in a cycle, and mixes freely. It also assumes that H and a co-reactant's own species don't crowd the precursor's, though in DFT's layers they do. Many windows rest on that, so a note gives rev-vdW-DF2's value with shared crowding where it differs. Each cycle has its own list of steps, whose choice can change a carbon-bearing precursor's growth hundreds of times, and decide whether there is any. A full layer can jam, since a step's products need their whole size in it, which can give a false lack of growth. Growth can be very sensitive to those sizes: making one residue 7% smaller cut one cycle's a hundredfold, and giving fragments that differ only in H their own sizes, in place of one, moved some onsets by over 200 K, in several functionals alike. Growth counts as the film's where it's near its composition, the precursor doesn't go on depositing with its residues, and no one foreign solid stays favoured, with over one atom a nm² of its foreign elements on the face, through all the doses (in unlimited growth, the precursor's) of the last cycle, or of most of the last ones where they swing. One usually is after some dose, so a real film may be impure. Growth doesn't count as self-limited where a longer dose of the precursor, or of a co-reactant with Al or Zn, was found to raise the deposit steeply, to several layers. All four functionals put every checked deposition from a halide, a carbonyl or RuO4 too far uphill, by about half of its enthalpy's mean size, so a lack of growth, or etching, may be false even where they agree. This model missed our pass mark against published processes (70% of each outcome right, and temperatures within 50 K, better than guessing their median and 75% in order). So did an earlier version, whose cases guided its changes. It ran at its own doses, on flat faces, and is fitted to no case, but wasn't built blind to any. Growth counted, self-limited or not, at any temperature that the paper tried, unless one foreign solid stayed favoured. The figures are rev-vdW-DF2's. Its new cases are too few for a pass. Of 6 processes that grew the metal, it grew it in 3, but all of those are just old cases with one more dose. In 6 that grew an oxide or a nitride, it grew no metal, but nothing else either. For 7 precursors, its temperatures of decomposition were a mean 219 K from the published ones (42% of the absolute temperature; +162 K with its sign), or 120 K (23%; +40 K) if their carbon can become graphite, against 85 K for guessing their median. Many of the published ones are only upper bounds, and one is disputed. On the old cases, which are no test of the changes, it grew the metal in 19 of the 24 that did (RPBE in 4, and rev-vdW-DF2 in 2 if every adsorbate crowds every other), and wrongly in 3 of the 11 that didn't. It was off by 78 K (16%; +58 K) in 18 lowest reported temperatures of growth, against 47 K for guessing, and by 267 K (50%; +255 K) in 8 of decomposition, or 126 K (24%; +37 K) with graphite, against 86 K. Temperatures outside 50 to 650 °C count as those ends, and without graphite 9 of the 15 precursors didn't decompose below 650 °C. Most of the processes that grew the metal burn the ligands of Ru, Rh or Ir, and none confirms the model's growth from a chloride, or of a silicide or an aluminide. The model also missed our pass mark on published processes for Co, Cu, Ni, Pt, W and four nitrides, with no silicide or aluminide among them. They were listed beforehand, but the model was then changed after runs on closely related cycles, and a few weren't calculated. In rev-vdW-DF2 it grew the metal in 13 of 15 that did (7 if every adsorbate crowds every other, and 4 in RPBE), though two of those were only a Cu precursor's own decomposition. The count stayed at 13 until more of nitrogen's steps were added, which made it 14, but that came after these results had been seen, so the gain is no test. It grew the metal in just 2 of 12 more that had been set aside as poorer tests. It grew a conducting nitride in 2 of 10 that did, and only from 450 °C. Of 28 that gave an oxide, another nitride or nothing, it wrongly grew the conductor in 11 (4 with that crowding), and nothing in 14. With O₂ or O₃ as the only co-reactant, all 12 processes of Co, Cu, Ni and W really gave oxides, but it gave the metal in 7. It was off by a mean 122 K (23% of the absolute temperature; +89 K with its sign) in 11 lowest reported temperatures of growth, most of all on the nitrides, against 79 K for guessing their median. In 11 temperatures of decomposition, many only bounds and none on Cu or Ni, it was off by 264 K (51%; +264 K), or 135 K (26%; +84 K) with graphite, against 66 K. Those figures count as 650 °C the 2 that didn't grow below that, and the 7 that didn't decompose (1 with graphite)."], "members": [{"member": "(CH3)2NNH2", "note": "None up to 923 K in rev-vdW-DF2, r²SCAN+rVV10, optB88-vdW and RPBE. The precursor's carbon has no sink in the model's main runs, so any that stays shuts the face, and limits the growth by assumption. A lack of deposition by the precursor alone, or a window's upper end, is therefore no sign that it's stable. In the other limit, if its carbon can also become graphite with no barrier, which may be too easy, the precursor alone first goes on depositing at 625 °C in rev-vdW-DF2. Only bare C atoms and chains become graphite, so any other fragments can jam the face, and delay that by over 100 K."}, {"member": "(CH3)3CNH2", "note": "None up to 923 K in rev-vdW-DF2, r²SCAN+rVV10, optB88-vdW and RPBE. The precursor's carbon has no sink in the model's main runs, so any that stays shuts the face, and limits the growth by assumption. A lack of deposition by the precursor alone, or a window's upper end, is therefore no sign that it's stable. In the other limit, if its carbon can also become graphite with no barrier, which may be too easy, the precursor alone first goes on depositing at 625 °C in rev-vdW-DF2. Only bare C atoms and chains become graphite, so any other fragments can jam the face, and delay that by over 100 K."}, {"member": "Al(CH3)3", "note": "None up to 923 K in rev-vdW-DF2, r²SCAN+rVV10, optB88-vdW and RPBE. The precursor's carbon has no sink in the model's main runs, so any that stays shuts the face, and limits the growth by assumption. A lack of deposition by the precursor alone, or a window's upper end, is therefore no sign that it's stable. In the other limit, if its carbon can also become graphite with no barrier, which may be too easy, the precursor alone first goes on depositing at 625 °C in rev-vdW-DF2. Only bare C atoms and chains become graphite, so any other fragments can jam the face, and delay that by over 100 K. Near or below the simulated amounts of C*, DFT's layers rebuild the face or react, so their saturation is unsure, and a real face may go on reacting."}, {"member": "AlH3(N(CH3)3)", "note": "None up to 923 K in rev-vdW-DF2, r²SCAN+rVV10, optB88-vdW and RPBE. The precursor's carbon has no sink in the model's main runs, so any that stays shuts the face, and limits the growth by assumption. A lack of deposition by the precursor alone, or a window's upper end, is therefore no sign that it's stable. In the other limit, if its carbon can also become graphite with no barrier, which may be too easy, the precursor alone first goes on depositing at 625 °C in rev-vdW-DF2. Only bare C atoms and chains become graphite, so any other fragments can jam the face, and delay that by over 100 K."}, {"member": "B2H6", "note": "None up to 923 K in rev-vdW-DF2, r²SCAN+rVV10, optB88-vdW and RPBE. The precursor's carbon has no sink in the model's main runs, so any that stays shuts the face, and limits the growth by assumption. A lack of deposition by the precursor alone, or a window's upper end, is therefore no sign that it's stable. In the other limit, if its carbon can also become graphite with no barrier, which may be too easy, the precursor alone first goes on depositing at 625 °C in rev-vdW-DF2. Only bare C atoms and chains become graphite, so any other fragments can jam the face, and delay that by over 100 K. Near or below the simulated amounts of C*, DFT's layers rebuild the face or react, so their saturation is unsure, and a real face may go on reacting."}, {"member": "CH3CH(CH3)OH", "note": "None up to 923 K in rev-vdW-DF2, r²SCAN+rVV10, optB88-vdW and RPBE. The precursor's carbon has no sink in the model's main runs, so any that stays shuts the face, and limits the growth by assumption. A lack of deposition by the precursor alone, or a window's upper end, is therefore no sign that it's stable. In the other limit, if its carbon can also become graphite with no barrier, which may be too easy, the precursor alone first goes on depositing at 625 °C in rev-vdW-DF2. Only bare C atoms and chains become graphite, so any other fragments can jam the face, and delay that by over 100 K."}, {"member": "CH3CH2I and then H2", "note": "None up to 923 K in rev-vdW-DF2, r²SCAN+rVV10, optB88-vdW and RPBE. The precursor's carbon has no sink in the model's main runs, so any that stays shuts the face, and limits the growth by assumption. A lack of deposition by the precursor alone, or a window's upper end, is therefore no sign that it's stable. In the other limit, if its carbon can also become graphite with no barrier, which may be too easy, the precursor alone first goes on depositing at 625 °C in rev-vdW-DF2. Only bare C atoms and chains become graphite, so any other fragments can jam the face, and delay that by over 100 K."}, {"member": "CH3CH2OH", "note": "None up to 923 K in rev-vdW-DF2, r²SCAN+rVV10, optB88-vdW and RPBE. The precursor's carbon has no sink in the model's main runs, so any that stays shuts the face, and limits the growth by assumption. A lack of deposition by the precursor alone, or a window's upper end, is therefore no sign that it's stable. In the other limit, if its carbon can also become graphite with no barrier, which may be too easy, the precursor alone first goes on depositing at 625 °C in rev-vdW-DF2. Only bare C atoms and chains become graphite, so any other fragments can jam the face, and delay that by over 100 K."}, {"member": "CH3OH", "note": "None up to 923 K in rev-vdW-DF2, r²SCAN+rVV10, optB88-vdW and RPBE. The precursor's carbon has no sink in the model's main runs, so any that stays shuts the face, and limits the growth by assumption. A lack of deposition by the precursor alone, or a window's upper end, is therefore no sign that it's stable. In the other limit, if its carbon can also become graphite with no barrier, which may be too easy, the precursor alone first goes on depositing at 625 °C in rev-vdW-DF2. Only bare C atoms and chains become graphite, so any other fragments can jam the face, and delay that by over 100 K."}, {"member": "H2", "note": "None up to 923 K in rev-vdW-DF2, r²SCAN+rVV10, optB88-vdW and RPBE. The precursor's carbon has no sink in the model's main runs, so any that stays shuts the face, and limits the growth by assumption. A lack of deposition by the precursor alone, or a window's upper end, is therefore no sign that it's stable. In the other limit, if its carbon can also become graphite with no barrier, which may be too easy, the precursor alone first goes on depositing at 625 °C in rev-vdW-DF2. Only bare C atoms and chains become graphite, so any other fragments can jam the face, and delay that by over 100 K."}, {"member": "H2O", "note": "None up to 923 K in rev-vdW-DF2, r²SCAN+rVV10, optB88-vdW and RPBE. The precursor's carbon has no sink in the model's main runs, so any that stays shuts the face, and limits the growth by assumption. A lack of deposition by the precursor alone, or a window's upper end, is therefore no sign that it's stable. In the other limit, if its carbon can also become graphite with no barrier, which may be too easy, the precursor alone first goes on depositing at 625 °C in rev-vdW-DF2. Only bare C atoms and chains become graphite, so any other fragments can jam the face, and delay that by over 100 K. Near or below the simulated amounts of O*, DFT's layers rebuild the face or react, so their saturation is unsure, and a real face may go on reacting."}, {"member": "H2O2", "note": "None up to 923 K in rev-vdW-DF2, r²SCAN+rVV10, optB88-vdW and RPBE. The precursor's carbon has no sink in the model's main runs, so any that stays shuts the face, and limits the growth by assumption. A lack of deposition by the precursor alone, or a window's upper end, is therefore no sign that it's stable. In the other limit, if its carbon can also become graphite with no barrier, which may be too easy, the precursor alone first goes on depositing at 625 °C in rev-vdW-DF2. Only bare C atoms and chains become graphite, so any other fragments can jam the face, and delay that by over 100 K. Near or below the simulated amounts of O*, DFT's layers rebuild the face or react, so their saturation is unsure, and a real face may go on reacting."}, {"member": "HCHO", "note": "None up to 923 K in r²SCAN+rVV10 and RPBE. With shared crowding, none. At 625 °C rev-vdW-DF2 favours solid MoC after Mo((CH3)3CN)2Cl2, by 0.36 eV an atom. The model keeps such atoms on top, for another dose to remove, so a real film may be less pure, or that solid. The precursor's carbon has no sink in the model's main runs, so any that stays shuts the face, and limits the growth by assumption. A lack of deposition by the precursor alone, or a window's upper end, is therefore no sign that it's stable. In the other limit, if its carbon can also become graphite with no barrier, which may be too easy, the precursor alone first goes on depositing at 625 °C in rev-vdW-DF2. Only bare C atoms and chains become graphite, so any other fragments can jam the face, and delay that by over 100 K. Near or below the simulated amounts of O*, DFT's layers rebuild the face or react, so their saturation is unsure, and a real face may go on reacting.", "rev-vdW-DF2": 898.0, "optB88-vdW": 923.0}, {"member": "HCOOH", "note": "None up to 923 K in rev-vdW-DF2, r²SCAN+rVV10, optB88-vdW and RPBE. The precursor's carbon has no sink in the model's main runs, so any that stays shuts the face, and limits the growth by assumption. A lack of deposition by the precursor alone, or a window's upper end, is therefore no sign that it's stable. In the other limit, if its carbon can also become graphite with no barrier, which may be too easy, the precursor alone first goes on depositing at 625 °C in rev-vdW-DF2. Only bare C atoms and chains become graphite, so any other fragments can jam the face, and delay that by over 100 K. Near or below the simulated amounts of O*, DFT's layers rebuild the face or react, so their saturation is unsure, and a real face may go on reacting."}, {"member": "HI and then H2", "note": "None up to 923 K in rev-vdW-DF2, r²SCAN+rVV10, optB88-vdW and RPBE. The precursor's carbon has no sink in the model's main runs, so any that stays shuts the face, and limits the growth by assumption. A lack of deposition by the precursor alone, or a window's upper end, is therefore no sign that it's stable. In the other limit, if its carbon can also become graphite with no barrier, which may be too easy, the precursor alone first goes on depositing at 625 °C in rev-vdW-DF2. Only bare C atoms and chains become graphite, so any other fragments can jam the face, and delay that by over 100 K."}, {"member": "N2H4", "note": "None up to 923 K in r²SCAN+rVV10 and RPBE. With shared crowding, 898 K. The cycles already deposit from 798 K in r²SCAN+rVV10 (solid MoC), and only the favouring of that solid keeps this from counting. How much of it would form wasn't calculated. At 525 °C rev-vdW-DF2 favours solid MoN after N2H4, by 0.21 eV an atom. The model keeps such atoms on top, for another dose to remove, so a real film may be less pure, or that solid. The precursor's carbon has no sink in the model's main runs, so any that stays shuts the face, and limits the growth by assumption. A lack of deposition by the precursor alone, or a window's upper end, is therefore no sign that it's stable. In the other limit, if its carbon can also become graphite with no barrier, which may be too easy, the precursor alone first goes on depositing at 625 °C in rev-vdW-DF2. Only bare C atoms and chains become graphite, so any other fragments can jam the face, and delay that by over 100 K. Near or below the simulated amounts of N*, DFT's layers rebuild the face or react, so their saturation is unsure, and a real face may go on reacting.", "rev-vdW-DF2": 798.0, "optB88-vdW": 798.0}, {"member": "N2O", "note": "None up to 923 K in rev-vdW-DF2, r²SCAN+rVV10, optB88-vdW and RPBE. The precursor's carbon has no sink in the model's main runs, so any that stays shuts the face, and limits the growth by assumption. A lack of deposition by the precursor alone, or a window's upper end, is therefore no sign that it's stable. In the other limit, if its carbon can also become graphite with no barrier, which may be too easy, the precursor alone first goes on depositing at 625 °C in rev-vdW-DF2. Only bare C atoms and chains become graphite, so any other fragments can jam the face, and delay that by over 100 K. Near or below the simulated amounts of O*, DFT's layers rebuild the face or react, so their saturation is unsure, and a real face may go on reacting."}, {"member": "NH3", "note": "None up to 923 K in rev-vdW-DF2, r²SCAN+rVV10, optB88-vdW and RPBE. The cycles already deposit from 798 K in rev-vdW-DF2 (solid MoC), 873 K in r²SCAN+rVV10 (solid MoC) and 798 K in optB88-vdW (solid C), and only the favouring of that solid keeps this from counting. How much of it would form wasn't calculated. The precursor's carbon has no sink in the model's main runs, so any that stays shuts the face, and limits the growth by assumption. A lack of deposition by the precursor alone, or a window's upper end, is therefore no sign that it's stable. In the other limit, if its carbon can also become graphite with no barrier, which may be too easy, the precursor alone first goes on depositing at 625 °C in rev-vdW-DF2. Only bare C atoms and chains become graphite, so any other fragments can jam the face, and delay that by over 100 K."}, {"member": "NH3 and then H2", "note": "None up to 923 K in rev-vdW-DF2, r²SCAN+rVV10, optB88-vdW and RPBE. The cycles already deposit from 748 K in rev-vdW-DF2 (solid MoC), 723 K in r²SCAN+rVV10 (solid MoC) and 698 K in optB88-vdW (solid C), and only the favouring of that solid keeps this from counting. How much of it would form wasn't calculated. The precursor's carbon has no sink in the model's main runs, so any that stays shuts the face, and limits the growth by assumption. A lack of deposition by the precursor alone, or a window's upper end, is therefore no sign that it's stable. In the other limit, if its carbon can also become graphite with no barrier, which may be too easy, the precursor alone first goes on depositing at 625 °C in rev-vdW-DF2. Only bare C atoms and chains become graphite, so any other fragments can jam the face, and delay that by over 100 K."}, {"member": "O2", "note": "None up to 923 K in rev-vdW-DF2, r²SCAN+rVV10, optB88-vdW and RPBE. The precursor's carbon has no sink in the model's main runs, so any that stays shuts the face, and limits the growth by assumption. A lack of deposition by the precursor alone, or a window's upper end, is therefore no sign that it's stable. In the other limit, if its carbon can also become graphite with no barrier, which may be too easy, the precursor alone first goes on depositing at 625 °C in rev-vdW-DF2. Only bare C atoms and chains become graphite, so any other fragments can jam the face, and delay that by over 100 K. Near or below the simulated amounts of O*, DFT's layers rebuild the face or react, so their saturation is unsure, and a real face may go on reacting."}, {"member": "O2 and then CH3OH", "note": "None up to 923 K in rev-vdW-DF2, r²SCAN+rVV10, optB88-vdW and RPBE. The precursor's carbon has no sink in the model's main runs, so any that stays shuts the face, and limits the growth by assumption. A lack of deposition by the precursor alone, or a window's upper end, is therefore no sign that it's stable. In the other limit, if its carbon can also become graphite with no barrier, which may be too easy, the precursor alone first goes on depositing at 625 °C in rev-vdW-DF2. Only bare C atoms and chains become graphite, so any other fragments can jam the face, and delay that by over 100 K. Near or below the simulated amounts of O*, DFT's layers rebuild the face or react, so their saturation is unsure, and a real face may go on reacting."}, {"member": "O2 and then H2", "note": "None up to 923 K in r²SCAN+rVV10, optB88-vdW and RPBE. With shared crowding, none. At 650 °C rev-vdW-DF2 favours solid MoO2 after O2, by 1.31 eV an atom. The model keeps such atoms on top, for another dose to remove, so a real film may be less pure, or that solid. The precursor's carbon has no sink in the model's main runs, so any that stays shuts the face, and limits the growth by assumption. A lack of deposition by the precursor alone, or a window's upper end, is therefore no sign that it's stable. In the other limit, if its carbon can also become graphite with no barrier, which may be too easy, the precursor alone first goes on depositing at 625 °C in rev-vdW-DF2. Only bare C atoms and chains become graphite, so any other fragments can jam the face, and delay that by over 100 K. Near or below the simulated amounts of O*, DFT's layers rebuild the face or react, so their saturation is unsure, and a real face may go on reacting.", "rev-vdW-DF2": 923.0}, {"member": "O2 and then NH3", "note": "None up to 923 K in rev-vdW-DF2, r²SCAN+rVV10, optB88-vdW and RPBE. The precursor's carbon has no sink in the model's main runs, so any that stays shuts the face, and limits the growth by assumption. A lack of deposition by the precursor alone, or a window's upper end, is therefore no sign that it's stable. In the other limit, if its carbon can also become graphite with no barrier, which may be too easy, the precursor alone first goes on depositing at 625 °C in rev-vdW-DF2. Only bare C atoms and chains become graphite, so any other fragments can jam the face, and delay that by over 100 K. Near or below the simulated amounts of O*, DFT's layers rebuild the face or react, so their saturation is unsure, and a real face may go on reacting."}, {"member": "O3", "note": "None up to 923 K in rev-vdW-DF2, r²SCAN+rVV10, optB88-vdW and RPBE. The precursor's carbon has no sink in the model's main runs, so any that stays shuts the face, and limits the growth by assumption. A lack of deposition by the precursor alone, or a window's upper end, is therefore no sign that it's stable. In the other limit, if its carbon can also become graphite with no barrier, which may be too easy, the precursor alone first goes on depositing at 625 °C in rev-vdW-DF2. Only bare C atoms and chains become graphite, so any other fragments can jam the face, and delay that by over 100 K. Near or below the simulated amounts of O*, DFT's layers rebuild the face or react, so their saturation is unsure, and a real face may go on reacting."}, {"member": "O3 and then H2", "note": "None up to 923 K in r²SCAN+rVV10, optB88-vdW and RPBE. With shared crowding, none. At 650 °C rev-vdW-DF2 favours solid MoO2 after O3, by 1.48 eV an atom. The model keeps such atoms on top, for another dose to remove, so a real film may be less pure, or that solid. The precursor's carbon has no sink in the model's main runs, so any that stays shuts the face, and limits the growth by assumption. A lack of deposition by the precursor alone, or a window's upper end, is therefore no sign that it's stable. In the other limit, if its carbon can also become graphite with no barrier, which may be too easy, the precursor alone first goes on depositing at 625 °C in rev-vdW-DF2. Only bare C atoms and chains become graphite, so any other fragments can jam the face, and delay that by over 100 K. Near or below the simulated amounts of O*, DFT's layers rebuild the face or react, so their saturation is unsure, and a real face may go on reacting.", "rev-vdW-DF2": 923.0}, {"member": "Si2H6", "note": "None up to 923 K in rev-vdW-DF2, r²SCAN+rVV10, optB88-vdW and RPBE. The precursor's carbon has no sink in the model's main runs, so any that stays shuts the face, and limits the growth by assumption. A lack of deposition by the precursor alone, or a window's upper end, is therefore no sign that it's stable. In the other limit, if its carbon can also become graphite with no barrier, which may be too easy, the precursor alone first goes on depositing at 625 °C in rev-vdW-DF2. Only bare C atoms and chains become graphite, so any other fragments can jam the face, and delay that by over 100 K."}, {"member": "SiH(CH3)3", "note": "None up to 923 K in rev-vdW-DF2, r²SCAN+rVV10, optB88-vdW and RPBE. The precursor's carbon has no sink in the model's main runs, so any that stays shuts the face, and limits the growth by assumption. A lack of deposition by the precursor alone, or a window's upper end, is therefore no sign that it's stable. In the other limit, if its carbon can also become graphite with no barrier, which may be too easy, the precursor alone first goes on depositing at 625 °C in rev-vdW-DF2. Only bare C atoms and chains become graphite, so any other fragments can jam the face, and delay that by over 100 K. Near or below the simulated amounts of C*, DFT's layers rebuild the face or react, so their saturation is unsure, and a real face may go on reacting."}, {"member": "SiH4", "note": "None up to 923 K in rev-vdW-DF2, r²SCAN+rVV10, optB88-vdW and RPBE. The precursor's carbon has no sink in the model's main runs, so any that stays shuts the face, and limits the growth by assumption. A lack of deposition by the precursor alone, or a window's upper end, is therefore no sign that it's stable. In the other limit, if its carbon can also become graphite with no barrier, which may be too easy, the precursor alone first goes on depositing at 625 °C in rev-vdW-DF2. Only bare C atoms and chains become graphite, so any other fragments can jam the face, and delay that by over 100 K."}, {"member": "Zn(C2H5)2", "note": "None up to 923 K in rev-vdW-DF2, r²SCAN+rVV10, optB88-vdW and RPBE. The precursor's carbon has no sink in the model's main runs, so any that stays shuts the face, and limits the growth by assumption. A lack of deposition by the precursor alone, or a window's upper end, is therefore no sign that it's stable. In the other limit, if its carbon can also become graphite with no barrier, which may be too easy, the precursor alone first goes on depositing at 625 °C in rev-vdW-DF2. Only bare C atoms and chains become graphite, so any other fragments can jam the face, and delay that by over 100 K. Zn leaves as fast as its vapour pressure in the model allows at 50 to 100 °C in rev-vdW-DF2; 200 to 250 °C in r²SCAN+rVV10. That rate is an upper bound, and the pressure can be several powers of ten off, so any etching, onset or end of growth there is unsure."}, {"member": "chd", "note": "None up to 923 K in rev-vdW-DF2, r²SCAN+rVV10, optB88-vdW and RPBE. The precursor's carbon has no sink in the model's main runs, so any that stays shuts the face, and limits the growth by assumption. A lack of deposition by the precursor alone, or a window's upper end, is therefore no sign that it's stable. In the other limit, if its carbon can also become graphite with no barrier, which may be too easy, the precursor alone first goes on depositing at 625 °C in rev-vdW-DF2. Only bare C atoms and chains become graphite, so any other fragments can jam the face, and delay that by over 100 K."}], "agreement": {"margin": 25.0, "optB88-vdW against rev-vdW-DF2": {"on_each_member's_sign": {"agree": 2, "disagree": 0}, "on_each_pair's_order": {"agree": 1, "disagree": 0}, "mean_difference": 12.5, "mean_absolute_difference_as_percent_of_the_mean_size": 1.5, "mean_absolute_difference_in_changes_between_members_as_percent_of_their_mean_size": 25.0}}}, {"quantity": "the width of the film's window of self-limited growth up to 400 °C, in K (25 for each temperature in it)", "methods_and_checks": ["Our own mean-field simulations of thermal ALD on one face of the film, every 25 °C from 50 to 650 °C, with rate constants from plane-wave DFT: rev-vdW-DF2's structures and vibrations, and each functional's single points. Doses are 10 Pa of the precursor for 2 s and 100 Pa of each co-reactant for 10 s. optB88-vdW is close kin to rev-vdW-DF2, and RPBE has no dispersion, which can give a molecule a false barrier to landing. The model has only the film's own surface and buries free carbon only where a quantity says so, so it can miss the decomposition that ends a real window. It assumes that by-products never return, so that an uphill cycle can run, that a dose of Si or B limits itself, and that just one layer of a compound film can react in a cycle, and mixes freely. It also assumes that H and a co-reactant's own species don't crowd the precursor's, though in DFT's layers they do. Many windows rest on that, so a note gives rev-vdW-DF2's value with shared crowding where it differs. Each cycle has its own list of steps, whose choice can change a carbon-bearing precursor's growth hundreds of times, and decide whether there is any. A full layer can jam, since a step's products need their whole size in it, which can give a false lack of growth. Growth can be very sensitive to those sizes: making one residue 7% smaller cut one cycle's a hundredfold, and giving fragments that differ only in H their own sizes, in place of one, moved some onsets by over 200 K, in several functionals alike. Growth counts as the film's where it's near its composition, the precursor doesn't go on depositing with its residues, and no one foreign solid stays favoured, with over one atom a nm² of its foreign elements on the face, through all the doses (in unlimited growth, the precursor's) of the last cycle, or of most of the last ones where they swing. One usually is after some dose, so a real film may be impure. Growth doesn't count as self-limited where a longer dose of the precursor, or of a co-reactant with Al or Zn, was found to raise the deposit steeply, to several layers. All four functionals put every checked deposition from a halide, a carbonyl or RuO4 too far uphill, by about half of its enthalpy's mean size, so a lack of growth, or etching, may be false even where they agree. This model missed our pass mark against published processes (70% of each outcome right, and temperatures within 50 K, better than guessing their median and 75% in order). So did an earlier version, whose cases guided its changes. It ran at its own doses, on flat faces, and is fitted to no case, but wasn't built blind to any. Growth counted, self-limited or not, at any temperature that the paper tried, unless one foreign solid stayed favoured. The figures are rev-vdW-DF2's. Its new cases are too few for a pass. Of 6 processes that grew the metal, it grew it in 3, but all of those are just old cases with one more dose. In 6 that grew an oxide or a nitride, it grew no metal, but nothing else either. For 7 precursors, its temperatures of decomposition were a mean 219 K from the published ones (42% of the absolute temperature; +162 K with its sign), or 120 K (23%; +40 K) if their carbon can become graphite, against 85 K for guessing their median. Many of the published ones are only upper bounds, and one is disputed. On the old cases, which are no test of the changes, it grew the metal in 19 of the 24 that did (RPBE in 4, and rev-vdW-DF2 in 2 if every adsorbate crowds every other), and wrongly in 3 of the 11 that didn't. It was off by 78 K (16%; +58 K) in 18 lowest reported temperatures of growth, against 47 K for guessing, and by 267 K (50%; +255 K) in 8 of decomposition, or 126 K (24%; +37 K) with graphite, against 86 K. Temperatures outside 50 to 650 °C count as those ends, and without graphite 9 of the 15 precursors didn't decompose below 650 °C. Most of the processes that grew the metal burn the ligands of Ru, Rh or Ir, and none confirms the model's growth from a chloride, or of a silicide or an aluminide. The model also missed our pass mark on published processes for Co, Cu, Ni, Pt, W and four nitrides, with no silicide or aluminide among them. They were listed beforehand, but the model was then changed after runs on closely related cycles, and a few weren't calculated. In rev-vdW-DF2 it grew the metal in 13 of 15 that did (7 if every adsorbate crowds every other, and 4 in RPBE), though two of those were only a Cu precursor's own decomposition. The count stayed at 13 until more of nitrogen's steps were added, which made it 14, but that came after these results had been seen, so the gain is no test. It grew the metal in just 2 of 12 more that had been set aside as poorer tests. It grew a conducting nitride in 2 of 10 that did, and only from 450 °C. Of 28 that gave an oxide, another nitride or nothing, it wrongly grew the conductor in 11 (4 with that crowding), and nothing in 14. With O₂ or O₃ as the only co-reactant, all 12 processes of Co, Cu, Ni and W really gave oxides, but it gave the metal in 7. It was off by a mean 122 K (23% of the absolute temperature; +89 K with its sign) in 11 lowest reported temperatures of growth, most of all on the nitrides, against 79 K for guessing their median. In 11 temperatures of decomposition, many only bounds and none on Cu or Ni, it was off by 264 K (51%; +264 K), or 135 K (26%; +84 K) with graphite, against 66 K. Those figures count as 650 °C the 2 that didn't grow below that, and the 7 that didn't decompose (1 with graphite)."], "members": [{"member": "(CH3)2NNH2", "note": "The precursor's carbon has no sink in the model's main runs, so any that stays shuts the face, and limits the growth by assumption. A lack of deposition by the precursor alone, or a window's upper end, is therefore no sign that it's stable. In the other limit, if its carbon can also become graphite with no barrier, which may be too easy, the precursor alone first goes on depositing at 625 °C in rev-vdW-DF2. Only bare C atoms and chains become graphite, so any other fragments can jam the face, and delay that by over 100 K.", "rev-vdW-DF2": 0.0, "r²SCAN+rVV10": 0.0, "optB88-vdW": 0.0, "RPBE": 0.0}, {"member": "(CH3)3CNH2", "note": "The precursor's carbon has no sink in the model's main runs, so any that stays shuts the face, and limits the growth by assumption. A lack of deposition by the precursor alone, or a window's upper end, is therefore no sign that it's stable. In the other limit, if its carbon can also become graphite with no barrier, which may be too easy, the precursor alone first goes on depositing at 625 °C in rev-vdW-DF2. Only bare C atoms and chains become graphite, so any other fragments can jam the face, and delay that by over 100 K.", "rev-vdW-DF2": 0.0, "r²SCAN+rVV10": 0.0, "optB88-vdW": 0.0, "RPBE": 0.0}, {"member": "Al(CH3)3", "note": "The precursor's carbon has no sink in the model's main runs, so any that stays shuts the face, and limits the growth by assumption. A lack of deposition by the precursor alone, or a window's upper end, is therefore no sign that it's stable. In the other limit, if its carbon can also become graphite with no barrier, which may be too easy, the precursor alone first goes on depositing at 625 °C in rev-vdW-DF2. Only bare C atoms and chains become graphite, so any other fragments can jam the face, and delay that by over 100 K. Near or below the simulated amounts of C*, DFT's layers rebuild the face or react, so their saturation is unsure, and a real face may go on reacting.", "rev-vdW-DF2": 0.0, "r²SCAN+rVV10": 0.0, "optB88-vdW": 0.0, "RPBE": 0.0}, {"member": "AlH3(N(CH3)3)", "note": "The precursor's carbon has no sink in the model's main runs, so any that stays shuts the face, and limits the growth by assumption. A lack of deposition by the precursor alone, or a window's upper end, is therefore no sign that it's stable. In the other limit, if its carbon can also become graphite with no barrier, which may be too easy, the precursor alone first goes on depositing at 625 °C in rev-vdW-DF2. Only bare C atoms and chains become graphite, so any other fragments can jam the face, and delay that by over 100 K.", "rev-vdW-DF2": 0.0, "r²SCAN+rVV10": 0.0, "optB88-vdW": 0.0, "RPBE": 0.0}, {"member": "B2H6", "note": "The precursor's carbon has no sink in the model's main runs, so any that stays shuts the face, and limits the growth by assumption. A lack of deposition by the precursor alone, or a window's upper end, is therefore no sign that it's stable. In the other limit, if its carbon can also become graphite with no barrier, which may be too easy, the precursor alone first goes on depositing at 625 °C in rev-vdW-DF2. Only bare C atoms and chains become graphite, so any other fragments can jam the face, and delay that by over 100 K. Near or below the simulated amounts of C*, DFT's layers rebuild the face or react, so their saturation is unsure, and a real face may go on reacting.", "rev-vdW-DF2": 0.0, "r²SCAN+rVV10": 0.0, "optB88-vdW": 0.0, "RPBE": 0.0}, {"member": "CH3CH(CH3)OH", "note": "The precursor's carbon has no sink in the model's main runs, so any that stays shuts the face, and limits the growth by assumption. A lack of deposition by the precursor alone, or a window's upper end, is therefore no sign that it's stable. In the other limit, if its carbon can also become graphite with no barrier, which may be too easy, the precursor alone first goes on depositing at 625 °C in rev-vdW-DF2. Only bare C atoms and chains become graphite, so any other fragments can jam the face, and delay that by over 100 K.", "rev-vdW-DF2": 0.0, "r²SCAN+rVV10": 0.0, "optB88-vdW": 0.0, "RPBE": 0.0}, {"member": "CH3CH2I and then H2", "note": "The precursor's carbon has no sink in the model's main runs, so any that stays shuts the face, and limits the growth by assumption. A lack of deposition by the precursor alone, or a window's upper end, is therefore no sign that it's stable. In the other limit, if its carbon can also become graphite with no barrier, which may be too easy, the precursor alone first goes on depositing at 625 °C in rev-vdW-DF2. Only bare C atoms and chains become graphite, so any other fragments can jam the face, and delay that by over 100 K.", "rev-vdW-DF2": 0.0, "r²SCAN+rVV10": 0.0, "optB88-vdW": 0.0, "RPBE": 0.0}, {"member": "CH3CH2OH", "note": "The precursor's carbon has no sink in the model's main runs, so any that stays shuts the face, and limits the growth by assumption. A lack of deposition by the precursor alone, or a window's upper end, is therefore no sign that it's stable. In the other limit, if its carbon can also become graphite with no barrier, which may be too easy, the precursor alone first goes on depositing at 625 °C in rev-vdW-DF2. Only bare C atoms and chains become graphite, so any other fragments can jam the face, and delay that by over 100 K.", "rev-vdW-DF2": 0.0, "r²SCAN+rVV10": 0.0, "optB88-vdW": 0.0, "RPBE": 0.0}, {"member": "CH3OH", "note": "The precursor's carbon has no sink in the model's main runs, so any that stays shuts the face, and limits the growth by assumption. A lack of deposition by the precursor alone, or a window's upper end, is therefore no sign that it's stable. In the other limit, if its carbon can also become graphite with no barrier, which may be too easy, the precursor alone first goes on depositing at 625 °C in rev-vdW-DF2. Only bare C atoms and chains become graphite, so any other fragments can jam the face, and delay that by over 100 K.", "rev-vdW-DF2": 0.0, "r²SCAN+rVV10": 0.0, "optB88-vdW": 0.0, "RPBE": 0.0}, {"member": "H2", "note": "The precursor's carbon has no sink in the model's main runs, so any that stays shuts the face, and limits the growth by assumption. A lack of deposition by the precursor alone, or a window's upper end, is therefore no sign that it's stable. In the other limit, if its carbon can also become graphite with no barrier, which may be too easy, the precursor alone first goes on depositing at 625 °C in rev-vdW-DF2. Only bare C atoms and chains become graphite, so any other fragments can jam the face, and delay that by over 100 K.", "rev-vdW-DF2": 0.0, "r²SCAN+rVV10": 0.0, "optB88-vdW": 0.0, "RPBE": 0.0}, {"member": "H2O", "note": "The precursor's carbon has no sink in the model's main runs, so any that stays shuts the face, and limits the growth by assumption. A lack of deposition by the precursor alone, or a window's upper end, is therefore no sign that it's stable. In the other limit, if its carbon can also become graphite with no barrier, which may be too easy, the precursor alone first goes on depositing at 625 °C in rev-vdW-DF2. Only bare C atoms and chains become graphite, so any other fragments can jam the face, and delay that by over 100 K. Near or below the simulated amounts of O*, DFT's layers rebuild the face or react, so their saturation is unsure, and a real face may go on reacting.", "rev-vdW-DF2": 0.0, "r²SCAN+rVV10": 0.0, "optB88-vdW": 0.0, "RPBE": 0.0}, {"member": "H2O2", "note": "The precursor's carbon has no sink in the model's main runs, so any that stays shuts the face, and limits the growth by assumption. A lack of deposition by the precursor alone, or a window's upper end, is therefore no sign that it's stable. In the other limit, if its carbon can also become graphite with no barrier, which may be too easy, the precursor alone first goes on depositing at 625 °C in rev-vdW-DF2. Only bare C atoms and chains become graphite, so any other fragments can jam the face, and delay that by over 100 K. Near or below the simulated amounts of O*, DFT's layers rebuild the face or react, so their saturation is unsure, and a real face may go on reacting.", "rev-vdW-DF2": 0.0, "r²SCAN+rVV10": 0.0, "optB88-vdW": 0.0, "RPBE": 0.0}, {"member": "HCHO", "note": "The precursor's carbon has no sink in the model's main runs, so any that stays shuts the face, and limits the growth by assumption. A lack of deposition by the precursor alone, or a window's upper end, is therefore no sign that it's stable. In the other limit, if its carbon can also become graphite with no barrier, which may be too easy, the precursor alone first goes on depositing at 625 °C in rev-vdW-DF2. Only bare C atoms and chains become graphite, so any other fragments can jam the face, and delay that by over 100 K. Near or below the simulated amounts of O*, DFT's layers rebuild the face or react, so their saturation is unsure, and a real face may go on reacting.", "rev-vdW-DF2": 0.0, "r²SCAN+rVV10": 0.0, "optB88-vdW": 0.0, "RPBE": 0.0}, {"member": "HCOOH", "note": "The precursor's carbon has no sink in the model's main runs, so any that stays shuts the face, and limits the growth by assumption. A lack of deposition by the precursor alone, or a window's upper end, is therefore no sign that it's stable. In the other limit, if its carbon can also become graphite with no barrier, which may be too easy, the precursor alone first goes on depositing at 625 °C in rev-vdW-DF2. Only bare C atoms and chains become graphite, so any other fragments can jam the face, and delay that by over 100 K. Near or below the simulated amounts of O*, DFT's layers rebuild the face or react, so their saturation is unsure, and a real face may go on reacting.", "rev-vdW-DF2": 0.0, "r²SCAN+rVV10": 0.0, "optB88-vdW": 0.0, "RPBE": 0.0}, {"member": "HI and then H2", "note": "The precursor's carbon has no sink in the model's main runs, so any that stays shuts the face, and limits the growth by assumption. A lack of deposition by the precursor alone, or a window's upper end, is therefore no sign that it's stable. In the other limit, if its carbon can also become graphite with no barrier, which may be too easy, the precursor alone first goes on depositing at 625 °C in rev-vdW-DF2. Only bare C atoms and chains become graphite, so any other fragments can jam the face, and delay that by over 100 K.", "rev-vdW-DF2": 0.0, "r²SCAN+rVV10": 0.0, "optB88-vdW": 0.0, "RPBE": 0.0}, {"member": "N2H4", "note": "The precursor's carbon has no sink in the model's main runs, so any that stays shuts the face, and limits the growth by assumption. A lack of deposition by the precursor alone, or a window's upper end, is therefore no sign that it's stable. In the other limit, if its carbon can also become graphite with no barrier, which may be too easy, the precursor alone first goes on depositing at 625 °C in rev-vdW-DF2. Only bare C atoms and chains become graphite, so any other fragments can jam the face, and delay that by over 100 K. Near or below the simulated amounts of N*, DFT's layers rebuild the face or react, so their saturation is unsure, and a real face may go on reacting.", "rev-vdW-DF2": 0.0, "r²SCAN+rVV10": 0.0, "optB88-vdW": 0.0, "RPBE": 0.0}, {"member": "N2O", "note": "The precursor's carbon has no sink in the model's main runs, so any that stays shuts the face, and limits the growth by assumption. A lack of deposition by the precursor alone, or a window's upper end, is therefore no sign that it's stable. In the other limit, if its carbon can also become graphite with no barrier, which may be too easy, the precursor alone first goes on depositing at 625 °C in rev-vdW-DF2. Only bare C atoms and chains become graphite, so any other fragments can jam the face, and delay that by over 100 K. Near or below the simulated amounts of O*, DFT's layers rebuild the face or react, so their saturation is unsure, and a real face may go on reacting.", "rev-vdW-DF2": 0.0, "r²SCAN+rVV10": 0.0, "optB88-vdW": 0.0, "RPBE": 0.0}, {"member": "NH3", "note": "The precursor's carbon has no sink in the model's main runs, so any that stays shuts the face, and limits the growth by assumption. A lack of deposition by the precursor alone, or a window's upper end, is therefore no sign that it's stable. In the other limit, if its carbon can also become graphite with no barrier, which may be too easy, the precursor alone first goes on depositing at 625 °C in rev-vdW-DF2. Only bare C atoms and chains become graphite, so any other fragments can jam the face, and delay that by over 100 K.", "rev-vdW-DF2": 0.0, "r²SCAN+rVV10": 0.0, "optB88-vdW": 0.0, "RPBE": 0.0}, {"member": "NH3 and then H2", "note": "The precursor's carbon has no sink in the model's main runs, so any that stays shuts the face, and limits the growth by assumption. A lack of deposition by the precursor alone, or a window's upper end, is therefore no sign that it's stable. In the other limit, if its carbon can also become graphite with no barrier, which may be too easy, the precursor alone first goes on depositing at 625 °C in rev-vdW-DF2. Only bare C atoms and chains become graphite, so any other fragments can jam the face, and delay that by over 100 K.", "rev-vdW-DF2": 0.0, "r²SCAN+rVV10": 0.0, "optB88-vdW": 0.0, "RPBE": 0.0}, {"member": "O2", "note": "The precursor's carbon has no sink in the model's main runs, so any that stays shuts the face, and limits the growth by assumption. A lack of deposition by the precursor alone, or a window's upper end, is therefore no sign that it's stable. In the other limit, if its carbon can also become graphite with no barrier, which may be too easy, the precursor alone first goes on depositing at 625 °C in rev-vdW-DF2. Only bare C atoms and chains become graphite, so any other fragments can jam the face, and delay that by over 100 K. Near or below the simulated amounts of O*, DFT's layers rebuild the face or react, so their saturation is unsure, and a real face may go on reacting.", "rev-vdW-DF2": 0.0, "r²SCAN+rVV10": 0.0, "optB88-vdW": 0.0, "RPBE": 0.0}, {"member": "O2 and then CH3OH", "note": "The precursor's carbon has no sink in the model's main runs, so any that stays shuts the face, and limits the growth by assumption. A lack of deposition by the precursor alone, or a window's upper end, is therefore no sign that it's stable. In the other limit, if its carbon can also become graphite with no barrier, which may be too easy, the precursor alone first goes on depositing at 625 °C in rev-vdW-DF2. Only bare C atoms and chains become graphite, so any other fragments can jam the face, and delay that by over 100 K. Near or below the simulated amounts of O*, DFT's layers rebuild the face or react, so their saturation is unsure, and a real face may go on reacting.", "rev-vdW-DF2": 0.0, "r²SCAN+rVV10": 0.0, "optB88-vdW": 0.0, "RPBE": 0.0}, {"member": "O2 and then H2", "note": "The precursor's carbon has no sink in the model's main runs, so any that stays shuts the face, and limits the growth by assumption. A lack of deposition by the precursor alone, or a window's upper end, is therefore no sign that it's stable. In the other limit, if its carbon can also become graphite with no barrier, which may be too easy, the precursor alone first goes on depositing at 625 °C in rev-vdW-DF2. Only bare C atoms and chains become graphite, so any other fragments can jam the face, and delay that by over 100 K. Near or below the simulated amounts of O*, DFT's layers rebuild the face or react, so their saturation is unsure, and a real face may go on reacting.", "rev-vdW-DF2": 0.0, "r²SCAN+rVV10": 0.0, "optB88-vdW": 0.0, "RPBE": 0.0}, {"member": "O2 and then NH3", "note": "The precursor's carbon has no sink in the model's main runs, so any that stays shuts the face, and limits the growth by assumption. A lack of deposition by the precursor alone, or a window's upper end, is therefore no sign that it's stable. In the other limit, if its carbon can also become graphite with no barrier, which may be too easy, the precursor alone first goes on depositing at 625 °C in rev-vdW-DF2. Only bare C atoms and chains become graphite, so any other fragments can jam the face, and delay that by over 100 K. Near or below the simulated amounts of O*, DFT's layers rebuild the face or react, so their saturation is unsure, and a real face may go on reacting.", "rev-vdW-DF2": 0.0, "r²SCAN+rVV10": 0.0, "optB88-vdW": 0.0, "RPBE": 0.0}, {"member": "O3", "note": "The precursor's carbon has no sink in the model's main runs, so any that stays shuts the face, and limits the growth by assumption. A lack of deposition by the precursor alone, or a window's upper end, is therefore no sign that it's stable. In the other limit, if its carbon can also become graphite with no barrier, which may be too easy, the precursor alone first goes on depositing at 625 °C in rev-vdW-DF2. Only bare C atoms and chains become graphite, so any other fragments can jam the face, and delay that by over 100 K. Near or below the simulated amounts of O*, DFT's layers rebuild the face or react, so their saturation is unsure, and a real face may go on reacting.", "rev-vdW-DF2": 0.0, "r²SCAN+rVV10": 0.0, "optB88-vdW": 0.0, "RPBE": 0.0}, {"member": "O3 and then H2", "note": "The precursor's carbon has no sink in the model's main runs, so any that stays shuts the face, and limits the growth by assumption. A lack of deposition by the precursor alone, or a window's upper end, is therefore no sign that it's stable. In the other limit, if its carbon can also become graphite with no barrier, which may be too easy, the precursor alone first goes on depositing at 625 °C in rev-vdW-DF2. Only bare C atoms and chains become graphite, so any other fragments can jam the face, and delay that by over 100 K. Near or below the simulated amounts of O*, DFT's layers rebuild the face or react, so their saturation is unsure, and a real face may go on reacting.", "rev-vdW-DF2": 0.0, "r²SCAN+rVV10": 0.0, "optB88-vdW": 0.0, "RPBE": 0.0}, {"member": "Si2H6", "note": "The precursor's carbon has no sink in the model's main runs, so any that stays shuts the face, and limits the growth by assumption. A lack of deposition by the precursor alone, or a window's upper end, is therefore no sign that it's stable. In the other limit, if its carbon can also become graphite with no barrier, which may be too easy, the precursor alone first goes on depositing at 625 °C in rev-vdW-DF2. Only bare C atoms and chains become graphite, so any other fragments can jam the face, and delay that by over 100 K.", "rev-vdW-DF2": 0.0, "r²SCAN+rVV10": 0.0, "optB88-vdW": 0.0, "RPBE": 0.0}, {"member": "SiH(CH3)3", "note": "The precursor's carbon has no sink in the model's main runs, so any that stays shuts the face, and limits the growth by assumption. A lack of deposition by the precursor alone, or a window's upper end, is therefore no sign that it's stable. In the other limit, if its carbon can also become graphite with no barrier, which may be too easy, the precursor alone first goes on depositing at 625 °C in rev-vdW-DF2. Only bare C atoms and chains become graphite, so any other fragments can jam the face, and delay that by over 100 K. Near or below the simulated amounts of C*, DFT's layers rebuild the face or react, so their saturation is unsure, and a real face may go on reacting.", "rev-vdW-DF2": 0.0, "r²SCAN+rVV10": 0.0, "optB88-vdW": 0.0, "RPBE": 0.0}, {"member": "SiH4", "note": "The precursor's carbon has no sink in the model's main runs, so any that stays shuts the face, and limits the growth by assumption. A lack of deposition by the precursor alone, or a window's upper end, is therefore no sign that it's stable. In the other limit, if its carbon can also become graphite with no barrier, which may be too easy, the precursor alone first goes on depositing at 625 °C in rev-vdW-DF2. Only bare C atoms and chains become graphite, so any other fragments can jam the face, and delay that by over 100 K.", "rev-vdW-DF2": 0.0, "r²SCAN+rVV10": 0.0, "optB88-vdW": 0.0, "RPBE": 0.0}, {"member": "Zn(C2H5)2", "note": "The precursor's carbon has no sink in the model's main runs, so any that stays shuts the face, and limits the growth by assumption. A lack of deposition by the precursor alone, or a window's upper end, is therefore no sign that it's stable. In the other limit, if its carbon can also become graphite with no barrier, which may be too easy, the precursor alone first goes on depositing at 625 °C in rev-vdW-DF2. Only bare C atoms and chains become graphite, so any other fragments can jam the face, and delay that by over 100 K. Zn leaves as fast as its vapour pressure in the model allows at 50 to 100 °C in rev-vdW-DF2; 200 to 250 °C in r²SCAN+rVV10. That rate is an upper bound, and the pressure can be several powers of ten off, so any etching, onset or end of growth there is unsure.", "rev-vdW-DF2": 0.0, "r²SCAN+rVV10": 0.0, "optB88-vdW": 0.0, "RPBE": 0.0}, {"member": "chd", "note": "The precursor's carbon has no sink in the model's main runs, so any that stays shuts the face, and limits the growth by assumption. A lack of deposition by the precursor alone, or a window's upper end, is therefore no sign that it's stable. In the other limit, if its carbon can also become graphite with no barrier, which may be too easy, the precursor alone first goes on depositing at 625 °C in rev-vdW-DF2. Only bare C atoms and chains become graphite, so any other fragments can jam the face, and delay that by over 100 K.", "rev-vdW-DF2": 0.0, "r²SCAN+rVV10": 0.0, "optB88-vdW": 0.0, "RPBE": 0.0}], "agreement": {"margin": 25.0, "all methods but RPBE": {"on_each_member's_sign": {"agree": 0, "disagree": 0, "too_close_to_tell": 30}, "on_each_pair's_order": {"agree": 0, "disagree": 0, "too_close_to_tell": 435}}, "all methods": {"on_each_member's_sign": {"agree": 0, "disagree": 0, "too_close_to_tell": 30}, "on_each_pair's_order": {"agree": 0, "disagree": 0, "too_close_to_tell": 435}}, "r²SCAN+rVV10 against rev-vdW-DF2": {"on_each_member's_sign": {"agree": 0, "disagree": 0, "too_close_to_tell": 30}, "on_each_pair's_order": {"agree": 0, "disagree": 0, "too_close_to_tell": 435}, "mean_difference": 0.0, "mean_absolute_difference_as_percent_of_the_mean_size": null, "mean_absolute_difference_in_changes_between_members_as_percent_of_their_mean_size": null}, "optB88-vdW against rev-vdW-DF2": {"on_each_member's_sign": {"agree": 0, "disagree": 0, "too_close_to_tell": 30}, "on_each_pair's_order": {"agree": 0, "disagree": 0, "too_close_to_tell": 435}, "mean_difference": 0.0, "mean_absolute_difference_as_percent_of_the_mean_size": null, "mean_absolute_difference_in_changes_between_members_as_percent_of_their_mean_size": null}, "RPBE against rev-vdW-DF2": {"on_each_member's_sign": {"agree": 0, "disagree": 0, "too_close_to_tell": 30}, "on_each_pair's_order": {"agree": 0, "disagree": 0, "too_close_to_tell": 435}, "mean_difference": 0.0, "mean_absolute_difference_as_percent_of_the_mean_size": null, "mean_absolute_difference_in_changes_between_members_as_percent_of_their_mean_size": null}}}]}